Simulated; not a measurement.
{"property": "wetting of a surface by a metal: the energies of its first pseudomorphic layers", "metal": "Ir", "substrate": "Ru(0001)", "series": ["Whole layers on Ru(0001), by the metal", "Whole layers of Ir, by the substrate"], "slab": "The slab was cut from the bulk crystal, and its lowest 2 atoms are held. Its cell has 8 atoms.", "method": "Plane-wave PAW DFT, with a dipole correction, a 18×18 k-mesh and 0.15 eV of Gaussian smearing, from which the energies are extrapolated to none. r²SCAN+rVV10 (cutoff 570 eV) chose the structures. PBEsol (420 eV), rev-vdW-DF2 (420 eV) and RPBE (420 eV) relaxed those again wherever they give a value, with no wider search. Each of these has its own lattice constant, with r²SCAN+rVV10's c/a. In the DFT code each final energy had a search for lower electronic states with collinear spins, which doesn't try every magnetic order. There is no spin–orbit, zero-point or thermal term, and no vibrations were calculated. The free atom is in each method's lowest state, which needn't be the real atom's.", "search": "Each layer has one atom in the face's smallest cell. It was relaxed from each deep hollow of the best stack so far. Each method then relaxed the best again from a shifted start with no symmetry, while the other places may be saddles. The buried layer began as the first, with its atom and the substrate's top one swapped. The face's smallest cell allows nothing with a longer period, such as a slightly denser or looser layer, a dislocation, a ripple, or an alloy or antiferromagnetic order within a layer, any of which could lie lower. The clean face is unreconstructed too, which favours wetting where the real one reconstructs.", "definitions": "A layer's energy is the best stack's with it less the best without it, for each atom, over the unstrained bulk metal. If the first is negative, a whole layer is lower than large islands on this bare surface, so the metal wets it in equilibrium. If it's positive, this pseudomorphic layer alone doesn't wet.", "known_errors": "This method missed our own mark against measurements. In r²SCAN+rVV10 the first layer's sign gave the observed growth in 29 of 35 pairs, and wrongly said 'wets' in 1 and 'does not wet' in 5, while guessing that metals alone are wetted gets 29. Most of the latter misses are cobalt's. Real growth needn't be in equilibrium, and no nitride or carbide was among those pairs. On twelve of their own faces, metals' layers, which should be zero, were within 0.04 eV of it (about 1% of their cohesive energies). The smallest cell can hold a layer that isn't stable. Growing a stack layer by layer can miss a lower one. ", "layers'_energies_over_the_bulk_metal_eV": {"layer 1": {"r²SCAN+rVV10": -0.27, "PBEsol": -0.29, "rev-vdW-DF2": -0.29, "RPBE": -0.28}, "layer 2": {"r²SCAN+rVV10": 0.1, "PBEsol": 0.09, "rev-vdW-DF2": 0.09, "RPBE": 0.09}, "layer 3": {"r²SCAN+rVV10": 0.03, "PBEsol": 0.03, "rev-vdW-DF2": 0.03, "RPBE": 0.03}}, "agreement_on_the_sign": {"layer 1": "all 4 methods agree", "layer 2": "all 4 methods agree", "layer 3": "too close to tell, as a value is within 0.04 eV of zero"}, "first_layer's_change_of_the_surface_energy_J_per_m2": {"r²SCAN+rVV10": -0.7, "PBEsol": -0.75, "rev-vdW-DF2": -0.72, "RPBE": -0.69}, "first_layer's_binding_against_free_atoms_eV": {"r²SCAN+rVV10": 7.85, "PBEsol": 8.67, "rev-vdW-DF2": 8.0, "RPBE": 6.81}, "first_layer_buried_under_the_substrate's_top_layer_over_lying_on_it_eV": {"r²SCAN+rVV10": 0.31, "PBEsol": 0.32, "rev-vdW-DF2": 0.31, "RPBE": 0.3}, "free_atom's_unpaired_electrons": {"r²SCAN+rVV10": 3.0, "PBEsol": 3.0, "rev-vdW-DF2": 3.0, "RPBE": 3.0}, "bulk_metal_cohesive_energy_eV": {"r²SCAN+rVV10": 7.58, "PBEsol": 8.38, "rev-vdW-DF2": 7.71, "RPBE": 6.53}, "in_r²SCAN+rVV10": {"surface_cell_ang": [[2.697, 0.0], [1.348, 2.335]], "bulk_metal": "fcc, with a = 3.834 Å", "principal_strains_of_the_layers_percent": {"against its own fcc (111)": [-0.5, -0.5]}, "clean_slab": {"work_function_eV": 5.11}, "with 1 layer": {"neighbours_beneath_from_the_first_layer_up": ["3 Ru at 2.64 Å, and straight above Ru at a depth of 4.23 Å"], "top_layer's_other_places_over_this_one_eV": {"3 Ru at 2.66 Å": 0.07}, "bader_charges_from_the_first_layer_up_e": [-0.18], "Hirshfeld_moments_from_the_first_layer_up_muB": [0.0], "top_layer's_d_band_centre_within_-10_to_8_eV_of_the_Fermi_level_eV": -2.36, "work_function_eV": 5.54, "atoms_ang": ["Ru 0.000 0.000 2.000", "Ru 2.697 1.557 4.127", "Ru 0.000 0.000 6.245", "Ru 2.697 1.556 8.383", "Ru 0.000 -0.001 10.505", "Ru 2.697 1.556 12.638", "Ru 0.000 -0.001 14.772", "Ru 2.697 1.555 16.874", "Ir 4.045 2.334 19.000"]}, "with 2 layers": {"neighbours_beneath_from_the_first_layer_up": ["3 Ru at 2.66 Å, and straight above Ru at a depth of 4.27 Å", "3 Ir at 2.70 Å"], "top_layer's_other_places_over_this_one_eV": {"3 Ir at 2.70 Å, and straight above Ru at a depth of 4.35 Å": 0.03}, "bader_charges_from_the_first_layer_up_e": [-0.04, -0.08], "Hirshfeld_moments_from_the_first_layer_up_muB": [0.0, 0.0], "top_layer's_d_band_centre_within_-10_to_8_eV_of_the_Fermi_level_eV": -2.29, "work_function_eV": 5.58, "atoms_ang": ["Ru 0.000 0.000 2.000", "Ru 2.697 1.557 4.127", "Ru 0.000 0.000 6.242", "Ru 2.697 1.557 8.386", "Ru 0.000 0.000 10.512", "Ru 2.697 1.557 12.632", "Ru 0.000 0.000 14.768", "Ru 2.697 1.558 16.882", "Ir 4.045 2.336 19.037", "Ir 5.393 3.114 21.244"]}, "with 3 layers": {"neighbours_beneath_from_the_first_layer_up": ["3 Ru at 2.68 Å, and straight above Ru at a depth of 4.29 Å", "3 Ir at 2.73 Å", "3 Ir at 2.67 Å, and straight above Ru at a depth of 6.58 Å"], "top_layer's_other_places_over_this_one_eV": {"3 Ir at 2.68 Å, and straight above Ir at a depth of 4.43 Å": 0.11}, "bader_charges_from_the_first_layer_up_e": [-0.11, 0.06, -0.06], "Hirshfeld_moments_from_the_first_layer_up_muB": [0.0, 0.0, 0.0], "top_layer's_d_band_centre_within_-10_to_8_eV_of_the_Fermi_level_eV": -2.4, "work_function_eV": 5.65, "atoms_ang": ["Ru 0.000 0.000 2.000", "Ru 2.697 1.557 4.127", "Ru 0.000 0.000 6.243", "Ru 2.697 1.556 8.380", "Ru 0.000 -0.001 10.508", "Ru 2.697 1.556 12.640", "Ru 0.000 0.000 14.760", "Ru 2.697 1.557 16.872", "Ir 4.045 2.336 19.049", "Ir 5.393 3.116 21.290", "Ir 6.742 3.895 23.457"]}, "with the buried layer": {"top_atoms_ang": ["Ru 2.697 1.556 12.643", "Ru 0.000 -0.001 14.749", "Ir 2.697 1.556 16.935", "Ru 4.045 2.334 19.053"]}}, "run_times": ["r²SCAN+rVV10 relaxation of a bulk metal in the DFT code, 2 runs (1 to 2 atoms): 12 s each on 8 vCPUs (AMD EPYC).", "r²SCAN+rVV10 relaxation of a clean slab (8 atoms): 75 s on 16 vCPUs (AMD EPYC).", "r²SCAN+rVV10 relaxation of whole layers, with the search for lower states, in the DFT code, 8 runs (9 to 11 atoms): 139 to 353 s each on 8 vCPUs (AMD EPYC).", "r²SCAN+rVV10 relaxation of whole layers from a shifted start, with no symmetry, in the DFT code, 4 runs (9 to 11 atoms): 60 to 109 s each on 8 vCPUs (AMD EPYC).", "PBEsol relaxation of a bulk metal in the DFT code, 2 runs (1 to 2 atoms): 8 s each on 8 vCPUs (AMD EPYC).", "PBEsol relaxation of a clean slab (8 atoms): 5 s on 16 vCPUs (AMD EPYC).", "PBEsol relaxation of whole layers, with the search for lower states, in the DFT code, 4 runs (9 to 11 atoms): 90 to 143 s each on 8 vCPUs (AMD EPYC).", "PBEsol relaxation of whole layers from a shifted start, with no symmetry, in the DFT code, 4 runs (9 to 11 atoms): 35 to 64 s each on 8 vCPUs (AMD EPYC, Intel Xeon).", "rev-vdW-DF2 relaxation of a bulk metal in the DFT code, 2 runs (1 to 2 atoms): 7 to 9 s each on 8 vCPUs (AMD EPYC).", "rev-vdW-DF2 relaxation of a clean slab (8 atoms): 6 s on 16 vCPUs (AMD EPYC).", "rev-vdW-DF2 relaxation of whole layers, with the search for lower states, in the DFT code, 4 runs (9 to 11 atoms): 91 to 106 s each on 8 vCPUs (AMD EPYC).", "rev-vdW-DF2 relaxation of whole layers from a shifted start, with no symmetry, in the DFT code, 4 runs (9 to 11 atoms): 31 to 59 s each on 8 vCPUs (AMD EPYC).", "RPBE relaxation of a bulk metal in the DFT code, 2 runs (1 to 2 atoms): 8 to 9 s each on 8 vCPUs (AMD EPYC).", "RPBE relaxation of a clean slab (8 atoms): 5 s on 16 vCPUs (AMD EPYC).", "RPBE relaxation of whole layers, with the search for lower states, in the DFT code, 4 runs (9 to 11 atoms): 58 to 98 s each on 8 vCPUs (AMD EPYC).", "RPBE relaxation of whole layers from a shifted start, with no symmetry, in the DFT code, 4 runs (9 to 11 atoms): 33 to 66 s each on 8 vCPUs (AMD EPYC).", "r²SCAN+rVV10 single point of a clean slab, with the search for lower states, in the DFT code (8 atoms): 103 s on 16 vCPUs (AMD EPYC).", "r²SCAN+rVV10 states of a free atom in the DFT code (1 atoms): 242 s on 8 vCPUs (AMD EPYC).", "PBEsol single point of a clean slab, with the search for lower states, in the DFT code (8 atoms): 31 s on 16 vCPUs (AMD EPYC).", "PBEsol states of a free atom in the DFT code (1 atoms): 30 s on 8 vCPUs (AMD EPYC).", "rev-vdW-DF2 single point of a clean slab, with the search for lower states, in the DFT code (8 atoms): 32 s on 16 vCPUs (AMD EPYC).", "rev-vdW-DF2 states of a free atom in the DFT code (1 atoms): 164 s on 8 vCPUs (AMD EPYC).", "RPBE single point of a clean slab, with the search for lower states, in the DFT code (8 atoms): 35 s on 16 vCPUs (AMD EPYC).", "RPBE states of a free atom in the DFT code (1 atoms): 49 s on 8 vCPUs (AMD EPYC)."]}